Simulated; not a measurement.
{"formula": "La2MoO6", "space_group": "C2/c", "property": "Bader charges", "method": {"name": "r²SCAN, with Bader's analysis of the density", "program": "our DFT code", "known_error": "In our tests on over 100 crystals, our DFT code's and VASP's mean charges of an element differed by 0.01 e in the median, and by about 0.3 e at most, in perchlorates, where our DFT code's match a calculation with all the electrons."}, "notes": ["Sites are numbered by element in the order of the structure's list, and are given only where an element's atoms differ by 0.05 e or more.", "A Bader charge is not an oxidation state: in a salt it's usually smaller, and in an alloy it also counts how the atoms share the space.", "Our own script averages the atoms' charges, and gives any maximum of the density on a bond between two like atoms of a non-metal or metalloid to those atoms.", "The remaining notes are on the crystal's structure and ground state.", "The gap in r²SCAN is typically 20 to 30% too narrow, by our tests."], "values": {"mean_charges_e": {"La": 2.2, "Mo": 2.78, "O": -1.2}, "charges_of_unlike_sites_e": {"La1": 2.16, "La2": 2.22, "La3": 2.2, "O1": -1.34, "O2": -1.1, "O3": -1.36, "O4": -1.14, "O5": -1.15, "O6": -1.1}, "mean_basin_volumes_Å3": {"La": 18.3, "Mo": 9.6, "O": 14.5}}, "structure": {"cell": {"a": 17.03, "b": 11.637, "c": 5.641, "beta": 107.99}, "sites": [["La", "4e", 0, 0.1132, 0.25], ["La", "4e", 0, 0.6324, 0.25], ["La", "8f", 0.1722, 0.1166, 0.8853], ["Mo", "8f", 0.1533, 0.3561, 0.4414], ["O", "8f", 0.0753, 0.2402, 0.5894], ["O", "8f", 0.0823, 0.4619, 0.4818], ["O", "8f", 0.0932, 0.0144, 0.0785], ["O", "8f", 0.1075, 0.2784, 0.1528], ["O", "8f", 0.2262, 0.2987, 0.7243], ["O", "8f", 0.2284, 0.4432, 0.3626]], "relaxed_in": "r²SCAN", "starting_structure": "a guess, made by putting other elements into another crystal's structure, and relaxing or resizing it with learned potentials"}, "ground_state": {"method": "r²SCAN", "program": "our DFT code", "energy_above_hull_meV_per_atom": 0, "magnetic_order": "none"}, "run_times": {"this_property": ["Our DFT code, r²SCAN single point with Bader charges (36 atoms, 75 k-points): 26 s on 16 vCPUs (AMD EPYC)."]}}